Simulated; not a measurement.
{"material": "amorphous Si₉₄La₆ oxide", "family": "silicate, aluminate and oxynitride glasses", "design": {"Al": 0, "Mg": 0, "Sr": 0, "La": 6, "Y": 0, "Sc": 0, "Ta": 0, "Ti": 0, "nitrogen": 0}, "nominal_atomic_percent": {"Si": 31.65, "La": 2.02, "O": 66.33}, "method": "One small cell of this glass, which a learned potential quenched from the melt. r²SCAN in the DFT code relaxed the atoms without spin, in a cell whose volume the potential had set, and HSE06 was run on the result. A gap lies between a cell's highest filled and lowest empty levels at Γ, so tail and defect states count. The formation energy is from the elements' crystals and O₂ and N₂ molecules, with no correction. The quench is many orders of magnitude faster than any real melt's, and the glass has no hydrogen or pores, so a deposited film may be denser or lighter. This composition may crystallise or unmix when it is really melted.", "check_against_measurements": "None of these values has been checked against measurements.", "atoms_in_the_cell": {"La": 2, "O": 53, "Si": 25}, "shows_crystalline_order": false, "formation_energy_ev_per_atom": -2.976, "r2scan_gap_ev": 4.851, "hse06_gap_ev": 6.353, "relaxation": {"converged": true, "steps": 8, "energy_change_ev": -0.112, "largest_force_left_ev_per_angstrom": 0.055}, "structure_from_the_learned_potential": {"cubic_cell_side_angstrom": 10.682, "positions_angstrom": {"La": [[3.337, 6.698, 4.301], [4.597, 3.749, 2.692]], "O": [[4.994, 8.074, 0.315], [6.318, 8.804, 3.532], [6.745, 3.061, 2.836], [7.502, 2.708, 7.783], [9.853, 9.965, 5.864], [5.698, 2.058, 9.546], [6.682, 4.55, 9.502], [0.526, 3.187, 4.862], [10.403, 5.767, 4.829], [5.745, 10.058, 9.365], [0.392, 6.628, 2.483], [7.79, 6.354, 0.601], [10.003, 2.035, 7.412], [9.017, 1.785, 1.896], [7.003, 9.738, 5.823], [10.339, 0.089, 0.338], [2.938, 7.956, 8.545], [8.792, 7.577, 3.699], [2.405, 0.037, 0.303], [2.505, 4.528, 3.8], [7.639, 0.654, 10.677], [0.745, 5.497, 0.129], [8.199, 3.912, 0.847], [8.054, 8.834, 1.538], [8.244, 1.36, 5.637], [1.13, 1.25, 9.102], [4.709, 8.072, 5.39], [2.755, 3.681, 6.307], [3.838, 6.001, 9.992], [2.246, 7.527, 0.828], [7.596, 8.341, 9.776], [8.487, 10.206, 3.719], [3.752, 5.867, 7.253], [3.34, 2.324, 1.502], [2.989, 2.003, 4.376], [4.772, 4.859, 5.069], [4.61, 10.604, 4.882], [1.168, 8.601, 6.826], [3.161, 10.633, 2.735], [5.487, 7.488, 8.507], [0.644, 3.901, 8.728], [10.099, 7.732, 0.334], [5.04, 0.483, 0.889], [0.634, 8.233, 4.39], [0.623, 6.655, 8.476], [5.107, 3.663, 7.556], [9.201, 5.267, 9.372], [9.596, 2.321, 9.994], [0.878, 9.277, 9.323], [4.131, 6.176, 2.06], [8.905, 3.892, 5.898], [1.833, 10.441, 5.062], [9.222, 4.007, 3.275]], "Si": [[1.038, 10.669, 10.132], [5.959, 8.487, 9.699], [3.149, 0.373, 4.296], [7.885, 8.83, 3.118], [0.146, 5.33, 9.307], [8.644, 2.507, 6.687], [0.663, 9.407, 5.546], [9.126, 1.185, 0.399], [7.967, 5.003, 10.398], [8.46, 7.821, 0.364], [4.03, 6.777, 8.552], [2.135, 3.342, 4.836], [8.239, 3.172, 2.285], [3.816, 6.954, 0.662], [6.244, 3.253, 8.604], [10.319, 7.051, 3.848], [8.389, 10.483, 5.314], [6.053, 0.667, 10.308], [0.028, 2.394, 8.812], [0.721, 6.908, 0.926], [5.643, 9.303, 4.964], [3.471, 0.742, 1.318], [1.361, 8.115, 8.334], [9.936, 4.203, 4.692], [4.183, 4.462, 6.524]]}}, "structure_relaxed_by_dft": {"cubic_cell_side_angstrom": 10.682, "positions_angstrom": {"La": [[3.561, 6.698, 4.338], [4.573, 3.729, 2.561]], "O": [[4.935, 8.127, 0.277], [6.281, 8.807, 3.595], [6.71, 3.005, 2.801], [7.537, 2.686, 7.789], [9.873, 10.025, 5.851], [5.735, 2.063, 9.596], [6.69, 4.533, 9.505], [0.553, 3.237, 4.859], [10.372, 5.779, 4.806], [5.74, 10.079, 9.32], [0.311, 6.653, 2.466], [7.773, 6.337, 0.59], [10.043, 2.044, 7.414], [9.014, 1.771, 1.897], [7.033, 9.811, 5.843], [10.359, 0.098, 0.35], [2.931, 7.961, 8.51], [8.734, 7.574, 3.725], [2.427, 10.652, 0.293], [2.576, 4.522, 3.773], [7.657, 0.622, 10.676], [0.703, 5.489, 0.159], [8.188, 3.899, 0.856], [7.986, 8.796, 1.564], [8.29, 1.416, 5.587], [1.147, 1.266, 9.139], [4.743, 8.154, 5.539], [2.788, 3.664, 6.284], [3.812, 6.026, 9.989], [2.197, 7.536, 0.811], [7.562, 8.36, 9.795], [8.472, 10.207, 3.709], [3.763, 5.829, 7.277], [3.336, 2.262, 1.459], [2.949, 1.982, 4.348], [4.83, 4.881, 5.12], [4.622, 10.65, 4.888], [1.125, 8.578, 6.808], [3.201, 10.595, 2.734], [5.474, 7.495, 8.497], [0.656, 3.911, 8.749], [10.054, 7.734, 0.316], [5.064, 0.436, 0.885], [0.559, 8.251, 4.373], [0.616, 6.659, 8.511], [5.122, 3.61, 7.565], [9.197, 5.249, 9.369], [9.591, 2.305, 9.985], [0.867, 9.29, 9.3], [4.159, 6.221, 2.022], [8.938, 3.923, 5.928], [1.863, 10.38, 5.044], [9.188, 3.974, 3.296]], "Si": [[1.049, 10.663, 10.138], [5.93, 8.511, 9.675], [3.154, 0.366, 4.288], [7.841, 8.827, 3.147], [0.136, 5.329, 9.329], [8.686, 2.525, 6.689], [0.654, 9.4, 5.524], [9.134, 1.181, 0.4], [7.972, 4.982, 10.402], [8.418, 7.809, 0.37], [4.022, 6.78, 8.544], [2.167, 3.36, 4.806], [8.212, 3.143, 2.292], [3.784, 6.99, 0.646], [6.274, 3.23, 8.616], [10.267, 7.066, 3.84], [8.414, 10.528, 5.296], [6.071, 0.646, 10.31], [0.044, 2.403, 8.829], [0.675, 6.914, 0.925], [5.653, 9.362, 5.034], [3.49, 0.681, 1.305], [1.345, 8.112, 8.321], [9.94, 4.212, 4.691], [4.206, 4.434, 6.54]]}}, "run_times": ["a learned potential's quench at 7 K/ps in LAMMPS, 4 melts to a run, 4 runs (401 atoms): 3,170 to 3,209 s each on 4 vCPUs (Intel Xeon).", "a learned potential's quench of 6 small cells in LAMMPS (80 atoms): 257 s on 4 vCPUs (Intel Xeon).", "r²SCAN relaxation, 6 runs (80 atoms): 21 to 40 s each on 16 vCPUs (AMD EPYC, Intel Xeon).", "r²SCAN single point, 6 runs (80 atoms): 5 to 11 s each on 16 vCPUs (AMD EPYC, Intel Xeon).", "HSE06 single point, 6 runs (80 atoms): 14 to 25 s each on 16 vCPUs (AMD EPYC)."]}